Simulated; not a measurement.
{"reaction": "PtCl2(CO)2 + H2 → PtH2Cl2(CO)2", "what": "Oxidative addition in the gas: the metal inserts into the H–H bond of H2.", "about": "One reaction of two uncharged molecules in the gas. The first is a precursor for atomic layer or chemical vapour deposition, a fragment of one or the product of its earlier exchanges, and the other a co-reactant, etchant, by-product or radical that it may meet. Such reactions run where doses overlap, and are only analogues of those on a surface. The reaction was listed by rule, so the same pair may react faster in another way, and its molecules may never have been made. Each is taken as a monomer, though some, such as BH3 and many of Al's, dimerise. Formulas show which atoms are joined, and no multiple bonds.", "method": {"program": "PySCF 2.15.1, in Gaussian basis sets with density fitting. Elements beyond Kr have scalar-relativistic core potentials, and lighter ones no relativity.", "search": "The learned potential OrbMol-v2 searched each molecule's shapes, conformers and spins. It sought the path from random guesses with the bonds half made, and by drawing the free molecules together, and followed each saddle down on both sides. Isomers of one complex are taken to interconvert freely.", "structures": "The lowest few forms of each molecule and the lowest path's saddles were relaxed in ωB97X-D3(BJ), in def2-TZVP with def2-SVP on C and H. So were that path's intermediates, and the reactants' complex and the deepest one where the potential binds them by over 34 kJ/mol, in one whole spin. That functional also gave the harmonic vibrations (by finite differences), the dipoles, the Mayer bond orders and the Hirshfeld charges, whose free atoms are spherical, spin-restricted Hartree–Fock ones.", "energies": "Single points on those structures in def2-TZVPD, with no counterpoise correction. ωB97M-V is the main method, and each molecule has the spin that is lowest in it. Open shells are unrestricted, and so is a singlet saddle, pair's complex or molecule with a partly filled d shell, where ωB97X-D3(BJ) finds that lower. Those states were tested for stability only in that functional, from which the others start. The d⁰ molecules of Cr, Ru and Os were tested too, unless a doubt says otherwise, but are taken as open shells only where all four functionals prefer that by 8 kJ/mol or more, since exact exchange favours it. Other singlet molecules are restricted and untested. r²SCAN has no exact exchange, and usually puts barriers too low. Spin–orbit coupling is left out, but for the levels of free O, OH and halogen atoms, which are from separate first-order PBE0 runs in our DFT code.", "CCSD(T)": "On restricted Hartree–Fock orbitals with a frozen core, in def2-TZVPP, plus MP2's change on going to def2-QZVPP. It isn't extrapolated to a complete basis. Transition metals' outer s and p shells, and the d shells of Ga to Br and In to I, are correlated in these valence bases with no counterpoise correction, which overbinds their saddles and complexes (by up to 26 kJ/mol, or 39%, in a few tests in MP2).", "thermal_terms": "Ideal gases at 1 bar, of rigid rotors with unscaled harmonic vibrations, each in one conformer. The entropy of modes under about 100 cm⁻¹ is damped by Grimme's formula. All the methods share these terms.", "rates": "Transition-state theory from the free reactants over each saddle, with Eckart's tunnelling. That is in series with their meeting, as hard spheres 5 Å across, and with the products' parting, by detailed balance with such a meeting (or for a single product, with its falling apart at kT/h). They're forward rates, in the limit of high pressure, with any complex in a steady state. An error of 10 kJ/mol changes one eightfold at 300 °C. The shared entropies' error can be tenfold too, and isn't in the spread."}, "known_errors": ["Against measurements on small molecules, ωB97M-V missed three of our five marks. Its reaction enthalpies are off by 7 kJ/mol on average (8%) in 27 cases with no transition metal, which passed, and by 20 (24%) in 14 with one, which missed. Its 16 rates of abstraction are off threefold on average, which passed. Its 12 other rates are off twentyfold, and their changes between like cases by 106%, which missed. The worst are its only two of transition metals: Ti(NMe2)4 with NH3 is ten million times too slow, for no known reason, and Fe(CO)4 with H2, which changes spin, 20,000 times too fast. Its 20 activation energies are off by 7 kJ/mol (42%), which missed. In that order CCSD(T), which lacks that Ti case, is off by 6%, 16%, elevenfold, eightfold and 21%. Four more cases have no calculated rate. Nearly all the rates are of silanes and germanes, and none is of Mo, W, Ru, Rh or Ir, nor of an exchange between centres, a silylation, an addition to an oxo or a transfer of O.", "In 47 random cases with a rate, most of them small, a separate search from other random starts gave one over ten times higher in 1 (2%), by 300,000 times, and over ten times lower in 2.", "DFT refines only the potential's lowest saddle for a stage, unless that fails. "], "molecules": {"PtCl2(CO)2": {"spin": "singlet", "charges_e": ["Pt +0.33"], "dipole_D": 5.68, "symmetry_number": 2}, "H2": {"spin": "singlet", "reacting_bonds": ["H–H 0.76 Å, order 1.00"], "dipole_D": 0.0, "symmetry_number": 2}, "PtH2Cl2(CO)2": {"spin": "singlet", "reacting_bonds": ["Pt–H 1.55 Å, order 0.82"], "charges_e": ["Pt +0.36"], "dipole_D": 2.66, "symmetry_number": 2}}, "the_parted_bond_in_the_product": "H–H 2.00 Å, order 0.06", "reaction_enthalpy_at_298_K_kJ_mol": {"ωB97M-V": 69.8, "PW6B95-D3(BJ)": 91.6, "PBE0-D3(BJ)": 85.3, "r²SCAN-D4": 92.1, "CCSD(T)": 72.8, "range": "22.3 kJ/mol, 27% of their mean size", "signs": "agree"}, "of_which_zero_point_kJ_mol": 17.6, "reaction_entropy_at_298_K_J_mol_K": -107.3, "ωB97M-V_reaction_free_energy_at_1_bar_kJ_mol": {"100 °C": 110.3, "200 °C": 121.8, "300 °C": 133.6, "400 °C": 145.5}, "paths": [{"whole_spin": "singlet", "tries": 192, "path": "The lowest found. A lower one may exist.", "stages": [{"saddle_between": "the reactants' complex and the product, by descents in DFT", "imaginary_mode_cm-1": "492i", "enthalpy_over_the_free_reactants_at_298_K_kJ_mol": {"ωB97M-V": 119.2, "PW6B95-D3(BJ)": 141.2, "PBE0-D3(BJ)": 133.1, "r²SCAN-D4": 142.4, "CCSD(T)": 128.7, "range": "23.2 kJ/mol, 17% of their mean size", "signs": "agree"}, "of_which_zero_point_kJ_mol": 6.8, "entropy_at_298_K_J_mol_K": -106.7, "parting": ["H–H 0.99 Å, order 0.53"], "forming": ["Pt–H 1.68 Å, order 0.44", "Pt–H 1.68 Å, order 0.44"], "charge_on_the_first_reactants_atoms_e": -0.07, "structure_Å": "Pt 0.00 0.00 0.00; C -0.01 0.49 -1.99; O 0.01 0.73 -3.09; C -1.17 1.29 1.08; O -1.80 1.97 1.71; Cl -1.82 -1.41 -0.32; Cl 1.85 1.36 0.34; H 0.99 -1.35 0.18; H 0.65 -1.11 1.08"}]}], "rates": {"°C": [100, 200, 300, 400], "log10_rate_constant_cm3_per_molecule_and_s": {"ωB97M-V": [-28.6, -25.0, -22.7, -21.0], "PW6B95-D3(BJ)": [-31.7, -27.5, -24.7, -22.7], "PBE0-D3(BJ)": [-30.6, -26.6, -23.9, -22.1], "r²SCAN-D4": [-31.9, -27.6, -24.8, -22.8], "CCSD(T)": [-30.0, -26.1, -23.5, -21.7], "range": [3.3, 2.6, 2.1, 1.8]}, "ωB97M-V_log10_chance_per_collision": [-19.8, -16.3, -13.9, -12.3], "ωB97M-V_limited_at_300_°C_by": "a saddle", "ωB97M-V_tunnelling_factor_at_the_highest_saddle": [1.2, 1.1, 1.1, 1.1]}, "doubts": ["A single product has to lose its energy in collisions, so at a reactor's low pressure the rate can be far lower, or the product may fall apart in another way."], "run_times": ["search over shapes, conformers and spins, with the learned potential OrbMol-v2, 3 runs (2 to 9 atoms): 12 to 31 s each on 4 vCPUs (AMD EPYC, Intel Xeon).", "ωB97X-D3(BJ) relaxations and vibrations, and single points in four functionals, in PySCF (7 atoms): 2,332 s on 16 vCPUs (AMD EPYC).", "ωB97X-D3(BJ) relaxations and vibrations, and single points in four functionals, in PySCF (2 atoms): 8 s on 4 vCPUs (AMD EPYC).", "ωB97X-D3(BJ) relaxations and vibrations, and single points in four functionals, in PySCF (9 atoms): 669 s on 8 vCPUs (AMD EPYC).", "search for a reaction's path, with the learned potential OrbMol-v2, 2 runs (9 atoms): 166 to 294 s each on 16 vCPUs (AMD EPYC).", "ωB97X-D3(BJ) saddle search and vibrations, and single points in four functionals, in PySCF (9 atoms): 1,044 s on 8 vCPUs (AMD EPYC).", "CCSD(T) in a triple-zeta basis, and MP2 in that and a quadruple-zeta one, in PySCF, 3 runs (7 to 9 atoms): 822 to 1,345 s each on 16 vCPUs (AMD EPYC).", "CCSD(T) in a triple-zeta basis, and MP2 in that and a quadruple-zeta one, in PySCF (2 atoms): 4 s on 4 vCPUs (AMD EPYC)."]}